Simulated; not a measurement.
{"formula": "AuGa", "space_group": "Pnma", "property": "orbital make-up of the electronic states", "method": {"name": "r²SCAN, with Löwdin's projections of the states", "program": "our DFT code", "known_error": "In our tests on 61 crystals, our DFT code and VASP agreed within 0.05 eV on a centre and 1 point on a share nine times in ten, but another choice of orbitals often changes a share by 10 to 60% of itself, and typically moves a centre by 0.1 eV, or by 0.3 for an early metal's d and 0.7 for a metal's p."}, "notes": ["Our DFT code projects the states on free atoms' orbitals, made orthogonal by Löwdin's method, and our own script averages over energy, so counts and shares are approximate.", "A shell's centre is the mean energy of the middle 80% of its filled states, over all its element's atoms, and its marks are the means around their 10% and 90% points. Its count includes its share of the bonds, so a formally empty shell has one too.", "Energies are from the Fermi level, and states are counted down to −12 eV, or −17 for Ga 4s and Ga 4p. A shell may have gaps between its marks, so its centre is a mean and needn't be a level. Weight in a distant band can pull a mark far out, and the centre too.", "Densities of states are of both spins, and are converged to about 5%, except beside narrow peaks and in dips. Those at the Fermi level are averaged over about 0.1 eV, so beside a steep edge they take in its tail.", "The rest of the states lies in shells that aren't named, such as most elements' outer s, or in no orbital, as between the atoms. Most metals' empty p shells aren't projected on, so their neighbours' counts and shares take in part of that weight.", "These states are calculated without spin–orbit coupling, which would split Au 5d."], "structure": {"cell": {"a": 6.117, "b": 3.658, "c": 6.344}, "sites": [["Au", "4c", 0.0047, 0.25, 0.1883], ["Ga", "4c", 0.1789, 0.25, 0.5761]], "relaxed_in": "r²SCAN", "starting_structure": "a guess, made by putting other elements into another crystal's structure, and relaxing or resizing it with learned potentials"}, "values": {"filled_shells": {"Au 5d": {"electrons_per_atom": 9.5, "centre_eV": -5.49, "lower_mark_eV": -7.0, "upper_mark_eV": -4.0}, "Ga 4s": {"electrons_per_atom": 1.3, "centre_eV": -6.59, "lower_mark_eV": -9.9, "upper_mark_eV": -1.4}, "Ga 4p": {"electrons_per_atom": 2.2, "centre_eV": -4.29, "lower_mark_eV": -8.5, "upper_mark_eV": -0.9}}, "states_at_the_fermi_level_per_eV_per_atom": 0.24, "mean_states_per_eV_per_atom_in_ranges_from_the_fermi_level": {"−1.5 to 0 eV": 0.26, "−0.3 to 0 eV": 0.24, "0 to 0.3 eV": 0.27, "0 to 1.5 eV": 0.31}, "shares_at_the_fermi_level_percent": {"Ga 4p": 47, "Ga 4s": 22, "Au 5d": 15, "the rest": 16}, "states_at_the_fermi_level_per_eV_per_atom_of_its_element": {"Au 5d": 0.073, "Ga 4s": 0.11, "Ga 4p": 0.23}}, "ground_state": {"method": "r²SCAN", "program": "our DFT code", "energy_above_hull_meV_per_atom": 0, "magnetic_order": "none"}, "notes_on_the_results": {"notes": ["Within 1.5 eV of the Fermi level the density of states, per eV and atom and averaged over about 0.1 eV, is highest (0.38) at the lower end of that range. Within 1.5 eV of the Fermi level it is lowest (0.21) at −0.40 eV.", "The remaining notes are on the crystal's structure and ground state.", "The crystal's relaxation began in space group P2_1/m with 8 atoms in the primitive cell, and ended within 0.03 Å of the higher symmetry of space group Pnma."]}, "run_times": {"this_property": ["Our DFT code, r²SCAN single point with density of states (8 atoms, 360 k-points, 2,178-point k-mesh for the density of states): 28 s on 16 vCPUs (AMD EPYC)."]}}